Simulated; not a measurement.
{"formula": "MgTaNbO6", "space_group": "P2_12_12", "property": "infrared spectrum", "method": {"name": "r²SCAN, from the harmonic vibrations at Γ and the Born charges", "program": "dft", "known_error": "In our tests of r²SCAN on 200 measured infrared and Raman lines of 41 crystals, half of the frequencies were within 1.6% and nine in ten within 7%, soft ones worst, but no intensity was compared with a measurement."}, "notes": ["By symmetry, the optical modes are 26A, seen in Raman spectra alone; and 25B1 + 27B2 + 27B3, seen in both Raman and infrared spectra.", "Only a few kinds of bond are examined in naming a mode's motion, so it may also stretch others.", "The lines are at their harmonic, transverse frequencies. Stability away from Γ wasn't calculated. Intensities are areas, averaged over directions and for a mole of the formula as it's written. A relative one has the largest as 100, and is null where symmetry forbids the line. Brackets give the direction of the field that is absorbed. Only the main shares of the kinetic energy are given.", "The values leave out spin–orbit coupling.", "The remaining notes are on the crystal's structure and ground state.", "In a wide-gap oxide of Ti, V, Nb, Ta, Mo or W, the gap in r²SCAN is typically 0 to 15% below the measured edge of absorption, by our tests."], "caution": "Some of these results are doubtful; see the notes after them.", "structure": {"cell": {"a": 5.034, "b": 14.202, "c": 5.715}, "sites": [["Mg", "2a", 0, 0, 0.0812], ["Mg", "2b", 0, 0.5, 0.5927], ["Ta", "4c", 0.0051, 0.3394, 0.0721], ["Nb", "4c", 0.005, 0.1588, 0.5659], ["O", "4c", 0.1593, 0.079, 0.3634], ["O", "4c", 0.1599, 0.4204, 0.8675], ["O", "4c", 0.1664, 0.7436, 0.375], ["O", "4c", 0.1712, 0.755, 0.8758], ["O", "4c", 0.1785, 0.0959, 0.8529], ["O", "4c", 0.1787, 0.4039, 0.3568]], "relaxed_in": "r²SCAN", "starting_structure": "a guess, made by putting other elements into another crystal's structure, and relaxing or resizing it with learned potentials"}, "values": {"infrared_active_lines": 79, "strongest_line_cm-1": 713, "its_intensity_km_per_mol": 925, "total_intensity_km_per_mol": 10380, "highest_polar_longitudinal_frequency_cm-1": 911, "lines": [{"frequency_cm-1": 67, "symmetry": "B2 (∥ b)", "relative_intensity": 0, "raman_active": true, "kinetic_energy": "Ta 55%, Nb 26%, O 19%"}, {"frequency_cm-1": 71, "symmetry": "A", "relative_intensity": null, "raman_active": true, "kinetic_energy": "Ta 57%, Nb 25%, O 17%"}, {"frequency_cm-1": 87, "symmetry": "A", "relative_intensity": null, "raman_active": true, "kinetic_energy": "Ta 52%, O 20%, Nb 18%"}, {"frequency_cm-1": 101, "symmetry": "B1 (∥ c)", "relative_intensity": 1, "raman_active": true, "kinetic_energy": "Ta 85%"}, {"frequency_cm-1": 110, "symmetry": "B2 (∥ b)", "relative_intensity": 0, "raman_active": true, "kinetic_energy": "Ta 44%, O 23%, Nb 22%"}, {"frequency_cm-1": 124, "symmetry": "B3 (∥ a)", "relative_intensity": 1, "raman_active": true, "kinetic_energy": "Ta 77%"}, {"frequency_cm-1": 134, "symmetry": "B2 (∥ b)", "relative_intensity": 0, "raman_active": true, "kinetic_energy": "Nb 46%, Ta 41%"}, {"frequency_cm-1": 134, "symmetry": "B1 (∥ c)", "relative_intensity": 0, "raman_active": true, "kinetic_energy": "Ta 52%, Nb 30%"}, {"frequency_cm-1": 136, "symmetry": "B1 (∥ c)", "relative_intensity": 5, "raman_active": true, "kinetic_energy": "Nb 72%, O 16%"}, {"frequency_cm-1": 153, "symmetry": "A", "relative_intensity": null, "raman_active": true, "kinetic_energy": "Ta 40%, Nb 37%, O 15%"}, {"frequency_cm-1": 154, "symmetry": "B3 (∥ a)", "relative_intensity": 16, "raman_active": true, "kinetic_energy": "Ta 59%, Nb 18%, O 18%"}, {"frequency_cm-1": 163, "symmetry": "B3 (∥ a)", "relative_intensity": 0, "raman_active": true, "kinetic_energy": "Ta 35%, Nb 35%, O 27%"}, {"frequency_cm-1": 171, "symmetry": "A", "relative_intensity": null, "raman_active": true, "kinetic_energy": "Ta 69%, O 16%"}, {"frequency_cm-1": 184, "symmetry": "B3 (∥ a)", "relative_intensity": 1, "raman_active": true, "kinetic_energy": "Nb 43%, O 24%, Ta 21%"}, {"frequency_cm-1": 194, "symmetry": "B1 (∥ c)", "relative_intensity": 0, "raman_active": true, "kinetic_energy": "Ta 45%, O 25%, Nb 20%"}, {"frequency_cm-1": 195, "symmetry": "B3 (∥ a)", "relative_intensity": 2, "raman_active": true, "kinetic_energy": "Nb 50%, O 30%"}, {"frequency_cm-1": 199, "symmetry": "B2 (∥ b)", "relative_intensity": 0, "raman_active": true, "kinetic_energy": "O 67%, Ta 19%"}, {"frequency_cm-1": 203, "symmetry": "A", "relative_intensity": null, "raman_active": true, "kinetic_energy": "Nb 45%, Ta 34%, O 18%"}, {"frequency_cm-1": 208, "symmetry": "B2 (∥ b)", "relative_intensity": 0, "raman_active": true, "kinetic_energy": "O 43%, Ta 21%, Nb 20%"}, {"frequency_cm-1": 213, "symmetry": "B1 (∥ c)", "relative_intensity": 6, "raman_active": true, "kinetic_energy": "O 70%, Nb 18%"}, {"frequency_cm-1": 213, "symmetry": "B2 (∥ b)", "relative_intensity": 0, "raman_active": true, "kinetic_energy": "O 43%, Ta 27%, Nb 23%"}, {"frequency_cm-1": 220, "symmetry": "A", "relative_intensity": null, "raman_active": true, "kinetic_energy": "O 58%, Nb 38%"}, {"frequency_cm-1": 221, "symmetry": "B3 (∥ a)", "relative_intensity": 55, "raman_active": true, "kinetic_energy": "O 80%"}, {"frequency_cm-1": 224, "symmetry": "B3 (∥ a)", "relative_intensity": 0, "raman_active": true, "kinetic_energy": "O 61%, Mg 28%"}, {"frequency_cm-1": 231, "symmetry": "B2 (∥ b)", "relative_intensity": 0, "raman_active": true, "kinetic_energy": "O 59%, Nb 23%"}, {"frequency_cm-1": 235, "symmetry": "A", "relative_intensity": null, "raman_active": true, "kinetic_energy": "O 66%, Nb 23%"}, {"frequency_cm-1": 236, "symmetry": "B3 (∥ a)", "relative_intensity": 54, "raman_active": true, "kinetic_energy": "O 67%, Nb 19%"}, {"frequency_cm-1": 238, "symmetry": "B2 (∥ b)", "relative_intensity": 22, "raman_active": true, "kinetic_energy": "O 66%, Mg 18%"}, {"frequency_cm-1": 239, "symmetry": "B1 (∥ c)", "relative_intensity": 17, "raman_active": true, "kinetic_energy": "Nb 37%, O 37%, Ta 20%"}, {"frequency_cm-1": 256, "symmetry": "B2 (∥ b)", "relative_intensity": 29, "raman_active": true, "kinetic_energy": "O 60%, Mg 20%, Nb 16%"}, {"frequency_cm-1": 256, "symmetry": "B3 (∥ a)", "relative_intensity": 36, "raman_active": true, "kinetic_energy": "O 42%, Mg 35%, Nb 21%"}, {"frequency_cm-1": 258, "symmetry": "A", "relative_intensity": null, "raman_active": true, "kinetic_energy": "O 33%, Mg 32%, Nb 24%"}, {"frequency_cm-1": 265, "symmetry": "B2 (∥ b)", "relative_intensity": 0, "raman_active": true, "kinetic_energy": "Mg 75%, O 23%"}, {"frequency_cm-1": 268, "symmetry": "B1 (∥ c)", "relative_intensity": 12, "raman_active": true, "kinetic_energy": "O 76%"}, {"frequency_cm-1": 269, "symmetry": "B3 (∥ a)", "relative_intensity": 21, "raman_active": true, "kinetic_energy": "O 49%, Mg 35%, Nb 15%"}, {"frequency_cm-1": 269, "symmetry": "B1 (∥ c)", "relative_intensity": 27, "raman_active": true, "kinetic_energy": "O 64%, Mg 30%"}, {"frequency_cm-1": 275, "symmetry": "A", "relative_intensity": null, "raman_active": true, "kinetic_energy": "O 53%, Mg 29%"}, {"frequency_cm-1": 282, "symmetry": "B2 (∥ b)", "relative_intensity": 0, "raman_active": true, "kinetic_energy": "O 98%"}, {"frequency_cm-1": 284, "symmetry": "B1 (∥ c)", "relative_intensity": 5, "raman_active": true, "kinetic_energy": "O 57%, Mg 36%"}, {"frequency_cm-1": 288, "symmetry": "A", "relative_intensity": null, "raman_active": true, "kinetic_energy": "O 62%, Mg 31%"}, {"frequency_cm-1": 298, "symmetry": "A", "relative_intensity": null, "raman_active": true, "kinetic_energy": "O 87%"}, {"frequency_cm-1": 302, "symmetry": "B3 (∥ a)", "relative_intensity": 13, "raman_active": true, "kinetic_energy": "O 87%"}, {"frequency_cm-1": 304, "symmetry": "B1 (∥ c)", "relative_intensity": 70, "raman_active": true, "kinetic_energy": "O 69%, Mg 27%"}, {"frequency_cm-1": 310, "symmetry": "B1 (∥ c)", "relative_intensity": 0, "raman_active": true, "kinetic_energy": "O 76%, Mg 18%"}, {"frequency_cm-1": 313, "symmetry": "A", "relative_intensity": null, "raman_active": true, "kinetic_energy": "O 69%, Mg 22%"}, {"frequency_cm-1": 316, "symmetry": "B3 (∥ a)", "relative_intensity": 0, "raman_active": true, "kinetic_energy": "O 88%"}, {"frequency_cm-1": 323, "symmetry": "A", "relative_intensity": null, "raman_active": true, "kinetic_energy": "O 75%, Mg 19%"}, {"frequency_cm-1": 324, "symmetry": "B2 (∥ b)", "relative_intensity": 46, "raman_active": true, "kinetic_energy": "Mg 69%, O 26%"}, {"frequency_cm-1": 328, "symmetry": "B3 (∥ a)", "relative_intensity": 3, "raman_active": true, "kinetic_energy": "O 57%, Mg 39%"}, {"frequency_cm-1": 335, "symmetry": "B1 (∥ c)", "relative_intensity": 4, "raman_active": true, "kinetic_energy": "O 68%, Mg 28%"}, {"frequency_cm-1": 341, "symmetry": "B1 (∥ c)", "relative_intensity": 12, "raman_active": true, "kinetic_energy": "O 69%, Nb 22%"}, {"frequency_cm-1": 342, "symmetry": "A", "relative_intensity": null, "raman_active": true, "kinetic_energy": "O 92%"}, {"frequency_cm-1": 344, "symmetry": "B3 (∥ a)", "relative_intensity": 35, "raman_active": true, "kinetic_energy": "O 58%, Mg 35%"}, {"frequency_cm-1": 346, "symmetry": "B2 (∥ b)", "relative_intensity": 1, "raman_active": true, "kinetic_energy": "O 62%, Nb 22%"}, {"frequency_cm-1": 353, "symmetry": "A", "relative_intensity": null, "raman_active": true, "kinetic_energy": "O 83%, Mg 16%"}, {"frequency_cm-1": 357, "symmetry": "B2 (∥ b)", "relative_intensity": 0, "raman_active": true, "kinetic_energy": "Mg 63%, O 35%"}, {"frequency_cm-1": 371, "symmetry": "B2 (∥ b)", "relative_intensity": 3, "raman_active": true, "kinetic_energy": "O 60%, Mg 38%"}, {"frequency_cm-1": 384, "symmetry": "B3 (∥ a)", "relative_intensity": 0, "raman_active": true, "kinetic_energy": "Mg 58%, O 33%"}, {"frequency_cm-1": 397, "symmetry": "B3 (∥ a)", "relative_intensity": 6, "raman_active": true, "kinetic_energy": "O 56%, Mg 28%"}, {"frequency_cm-1": 401, "symmetry": "B2 (∥ b)", "relative_intensity": 20, "raman_active": true, "kinetic_energy": "O 79%, Mg 18%"}, {"frequency_cm-1": 403, "symmetry": "B2 (∥ b)", "relative_intensity": 21, "raman_active": true, "kinetic_energy": "O 76%, Mg 22%"}, {"frequency_cm-1": 408, "symmetry": "B1 (∥ c)", "relative_intensity": 0, "raman_active": true, "kinetic_energy": "O 96%"}, {"frequency_cm-1": 411, "symmetry": "A", "relative_intensity": null, "raman_active": true, "kinetic_energy": "O 88%"}, {"frequency_cm-1": 413, "symmetry": "B3 (∥ a)", "relative_intensity": 0, "raman_active": true, "kinetic_energy": "O 85%"}, {"frequency_cm-1": 416, "symmetry": "A", "relative_intensity": null, "raman_active": true, "kinetic_energy": "O 95%"}, {"frequency_cm-1": 423, "symmetry": "B1 (∥ c)", "relative_intensity": 4, "raman_active": true, "kinetic_energy": "O 94%"}, {"frequency_cm-1": 441, "symmetry": "B2 (∥ b)", "relative_intensity": 0, "raman_active": true, "kinetic_energy": "O 84%"}, {"frequency_cm-1": 442, "symmetry": "B3 (∥ a)", "relative_intensity": 30, "raman_active": true, "kinetic_energy": "O 60%, Mg 39%"}, {"frequency_cm-1": 449, "symmetry": "B1 (∥ c)", "relative_intensity": 81, "raman_active": true, "kinetic_energy": "O 88%"}, {"frequency_cm-1": 454, "symmetry": "B3 (∥ a)", "relative_intensity": 0, "raman_active": true, "kinetic_energy": "O 99%"}, {"frequency_cm-1": 461, "symmetry": "A", "relative_intensity": null, "raman_active": true, "kinetic_energy": "O 97%"}, {"frequency_cm-1": 462, "symmetry": "B2 (∥ b)", "relative_intensity": 0, "raman_active": true, "kinetic_energy": "O 97%"}, {"frequency_cm-1": 466, "symmetry": "B1 (∥ c)", "relative_intensity": 6, "raman_active": true, "kinetic_energy": "O 99%"}, {"frequency_cm-1": 469, "symmetry": "B2 (∥ b)", "relative_intensity": 8, "raman_active": true, "kinetic_energy": "O 93%"}, {"frequency_cm-1": 473, "symmetry": "B1 (∥ c)", "relative_intensity": 12, "raman_active": true, "kinetic_energy": "O 93%"}, {"frequency_cm-1": 504, "symmetry": "B2 (∥ b)", "relative_intensity": 9, "raman_active": true, "kinetic_energy": "O 95%"}, {"frequency_cm-1": 504, "symmetry": "A", "relative_intensity": null, "raman_active": true, "kinetic_energy": "O 98%", "motion": "stretches Nb–O and Ta–O"}, {"frequency_cm-1": 507, "symmetry": "B1 (∥ c)", "relative_intensity": 0, "raman_active": true, "kinetic_energy": "O 98%"}, {"frequency_cm-1": 514, "symmetry": "B3 (∥ a)", "relative_intensity": 0, "raman_active": true, "kinetic_energy": "O 90%", "motion": "stretches Nb–O"}, {"frequency_cm-1": 521, "symmetry": "B3 (∥ a)", "relative_intensity": 20, "raman_active": true, "kinetic_energy": "O 97%", "motion": "stretches Ta–O"}, {"frequency_cm-1": 526, "symmetry": "A", "relative_intensity": null, "raman_active": true, "kinetic_energy": "O 98%", "motion": "stretches Nb–O"}, {"frequency_cm-1": 532, "symmetry": "B3 (∥ a)", "relative_intensity": 99, "raman_active": true, "kinetic_energy": "O 91%", "motion": "stretches Nb–O and Ta–O"}, {"frequency_cm-1": 552, "symmetry": "A", "relative_intensity": null, "raman_active": true, "kinetic_energy": "O 95%"}, {"frequency_cm-1": 574, "symmetry": "B2 (∥ b)", "relative_intensity": 44, "raman_active": true, "kinetic_energy": "O 88%", "motion": "stretches Nb–O and Ta–O"}, {"frequency_cm-1": 586, "symmetry": "B3 (∥ a)", "relative_intensity": 22, "raman_active": true, "kinetic_energy": "O 94%", "motion": "stretches Ta–O and Nb–O"}, {"frequency_cm-1": 590, "symmetry": "A", "relative_intensity": null, "raman_active": true, "kinetic_energy": "O 96%", "motion": "stretches Ta–O"}, {"frequency_cm-1": 615, "symmetry": "B2 (∥ b)", "relative_intensity": 0, "raman_active": true, "kinetic_energy": "O 98%", "motion": "stretches Ta–O and Nb–O"}, {"frequency_cm-1": 629, "symmetry": "B1 (∥ c)", "relative_intensity": 15, "raman_active": true, "kinetic_energy": "O 95%", "motion": "stretches Nb–O"}, {"frequency_cm-1": 631, "symmetry": "B3 (∥ a)", "relative_intensity": 24, "raman_active": true, "kinetic_energy": "O 91%", "motion": "stretches Ta–O"}, {"frequency_cm-1": 636, "symmetry": "B1 (∥ c)", "relative_intensity": 0, "raman_active": true, "kinetic_energy": "O 91%", "motion": "stretches Ta–O"}, {"frequency_cm-1": 653, "symmetry": "A", "relative_intensity": null, "raman_active": true, "kinetic_energy": "O 91%", "motion": "stretches Ta–O and Nb–O"}, {"frequency_cm-1": 684, "symmetry": "A", "relative_intensity": null, "raman_active": true, "kinetic_energy": "O 91%", "motion": "stretches Ta–O and Nb–O"}, {"frequency_cm-1": 693, "symmetry": "B3 (∥ a)", "relative_intensity": 0, "raman_active": true, "kinetic_energy": "O 93%", "motion": "stretches Ta–O and Nb–O"}, {"frequency_cm-1": 713, "symmetry": "B2 (∥ b)", "relative_intensity": 100, "raman_active": true, "kinetic_energy": "O 85%", "motion": "stretches Nb–O"}, {"frequency_cm-1": 717, "symmetry": "B1 (∥ c)", "relative_intensity": 33, "raman_active": true, "kinetic_energy": "O 89%", "motion": "stretches Nb–O and Ta–O"}, {"frequency_cm-1": 729, "symmetry": "B2 (∥ b)", "relative_intensity": 8, "raman_active": true, "kinetic_energy": "O 93%", "motion": "stretches Ta–O"}, {"frequency_cm-1": 816, "symmetry": "B1 (∥ c)", "relative_intensity": 17, "raman_active": true, "kinetic_energy": "O 95%", "motion": "stretches Nb–O"}, {"frequency_cm-1": 820, "symmetry": "A", "relative_intensity": null, "raman_active": true, "kinetic_energy": "O 96%", "motion": "stretches Ta–O and Nb–O"}, {"frequency_cm-1": 841, "symmetry": "B1 (∥ c)", "relative_intensity": 17, "raman_active": true, "kinetic_energy": "O 95%", "motion": "stretches Ta–O"}, {"frequency_cm-1": 850, "symmetry": "B2 (∥ b)", "relative_intensity": 8, "raman_active": true, "kinetic_energy": "O 94%", "motion": "stretches Nb–O"}, {"frequency_cm-1": 850, "symmetry": "B3 (∥ a)", "relative_intensity": 0, "raman_active": true, "kinetic_energy": "O 96%", "motion": "stretches Ta–O"}, {"frequency_cm-1": 860, "symmetry": "B2 (∥ b)", "relative_intensity": 0, "raman_active": true, "kinetic_energy": "O 97%", "motion": "stretches Ta–O"}, {"frequency_cm-1": 881, "symmetry": "B3 (∥ a)", "relative_intensity": 15, "raman_active": true, "kinetic_energy": "O 87%", "motion": "stretches Nb–O"}, {"frequency_cm-1": 907, "symmetry": "A", "relative_intensity": null, "raman_active": true, "kinetic_energy": "O 90%", "motion": "stretches Nb–O and Ta–O"}, {"frequency_cm-1": 910, "symmetry": "B1 (∥ c)", "relative_intensity": 0, "raman_active": true, "kinetic_energy": "O 90%", "motion": "stretches Nb–O and Ta–O"}]}, "ground_state": {"method": "r²SCAN", "program": "dft", "energy_above_hull_meV_per_atom": 0, "magnetic_order": "none"}, "notes_on_the_results": {"notes": ["The second strongest line, at 532 cm⁻¹, is 99% as strong as the strongest, so a small error could make them change places.", "The Born charges, as means over directions and each element's atoms, are 2.70 for Mg, 5.79 for Ta, 5.70 for Nb and −2.37 for O. A line's dipole needn't follow from the mean Born charges, since their principal values run from 2.21 to 3.41 for Mg, from 4.52 to 6.99 for Ta, from 4.56 to 6.85 for Nb and from −4.24 to −0.90 for O."]}, "run_times": {"this_property": ["r²SCAN DFPT Γ-point phonons, permittivity and Born charges with their ground state (36 atoms, 24 k-points, further k-points of its own for the field's response): 3.1 min on 16 vCPUs (Intel Xeon)."]}}